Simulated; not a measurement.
{"material": "Fm-3m VN(100) on P6₃/mmc CuScO₂(10-10)", "family": "metals on semiconductors and insulators", "design": {"substrate": "CuScO2", "film": "VN", "fit": 1}, "method": "One abrupt interface between two stoichiometric slabs in vacuum, at 0 K, with the film strained to the substrate. Indices are on the axes of each space group's standard setting. Each crystal was relaxed beforehand in r²SCAN+rVV10 in VASP. The learned potential PET-MAD ranked its faces and endings, and with D3 chose the arrangement, and but for magnetic metals and some other magnets set the film's thinning and inner displacements and each slab's far face, which DFT holds as they are. r²SCAN+rVV10 in our DFT code (PAW, 480 eV, dipole correction) relaxed up to 6 Å on each side of the interface, and the same atoms of each slab alone, for up to three pairs of endings. The values are those of the pair with the highest work of separation less the cost of its two cuts, which is the potential's less what the bare slabs gain in DFT. Band edges are those of the unstrained bulk crystals in HSE06, plus any spin–orbit shift from r²SCAN in VASP, lined up by the atoms' potentials in each slab's middle, and followed to the interface along any field there.", "check_against_measurements": {"summary": "The barriers were compared with published measurements on 249 pairs, whatever face was measured and with a pair's two barriers related by its measured gap, and were 0.45 eV off for electrons and 0.53 for holes (root mean square), with the largest misses on wide gaps. Their differences between two substrates under one metal beat predicting none, though for electrons only narrowly without the gaps of over 5 eV, but those between two metals on one substrate didn't: they were 0.44 eV off against 0.38, though 70% of those measured at 0.2 eV or more had the right sign. The works were compared with those of 62 pairs, mostly from liquid drops on ceramics or glass and then raised by 28% (the median by which the solid metals' calculated surface energies exceed their liquids' measured surface tensions), and were 0.76 J/m² too high on average, most of all on nitrides, SiC and diamond, and their differences were worse than predicting none (1.04 against 0.54 J/m²). The dipole is unchecked. Where two metals' barriers were calculated to differ by 0.65 eV or more, the measured difference was typically a third of that, so a ranking of metals is the calculation's, and may not hold in real contacts. The 25 electron barriers that were calculated at 0.6 eV or less, with 1.5 eV or more for holes, were 0.5 eV too low on average. About a fifth of the library was added after this comparison: most of its magnets, ordered alloys and semimetals, every crystal of over 24 atoms, and those with Pr, Nd or a noble gas. Eleven electron barriers with those metals, seven of them Cr's, were then 0.77 eV off, or 0.43 without Cr on BN, which was 2.2 eV too low. Three more were stopped unfinished.", "properties": {"electron barrier": {"bar": "missed, with an error in a change of substrate of 0.63 eV, against a bar of 0.40 and 1.31 for predicting no change", "least_change_taken_as_resolved": "0.65 eV"}, "hole barrier": {"bar": "missed, with an error in a change of substrate of 0.80 eV, against a bar of 0.40 and 1.71 for predicting no change", "least_change_taken_as_resolved": "0.8 eV"}}, "failed": {"a barrier's change between two metals on one substrate": "an error of 0.44 eV, against a bar of 0.40 and 0.38 for predicting no change", "work of separation": "an error in a change of 1.04 J/m², against a bar of 0.45 and 0.54 for predicting no change"}}, "known_limit": "Against measurements of liquid metals on crystals with a gap, this method's works of separation did worse than predicting no change. They are those of ideal, clean faces, and can be many times the measured ones, above all on diamond, SiC and nitrides.", "warnings": ["VN is taken to have no magnetic order, and so has no spin here, whether or not r²SCAN would give it a moment.", "Nothing tests how far the two crystals would react in time, or whether this interface could be grown. Other faces, endings or oxygen contents can give very different values."], "substrate": {"formula": "CuScO2", "space_group": "P6_3/mmc", "lattice_lengths_A": [3.212, 3.212, 11.378], "face": "(10-10)", "cells_in_the_ending": 1, "outer_planes_before_relaxing": "CuO₂, Sc₂ at 0.9 Å, CuO₂ at 1.9 Å, CuO₂ at 2.8 Å", "on_the_relaxed_bare_face": "each element's outermost atom lies at a depth of 0.0 Å for O, 0.1 Å for Cu and 0.9 Å for Sc", "hse06_gap_eV": 3.65, "r2scan_rvv10_gap_without_spin_orbit_coupling_eV": 2.55, "spin_orbit_coupling_included": true, "bare_ionisation_energy_eV": 5.73, "bare_electron_affinity_eV": 2.08}, "film": {"formula": "VN", "space_group": "Fm-3m", "lattice_lengths_A": [4.099, 4.099, 4.099], "face": "(100)", "cells_in_the_ending": 1, "outer_planes_before_relaxing": "VN, VN at 2.0 Å", "on_the_relaxed_bare_face": "each element's outermost atom lies at a depth of 0.0 Å for N and 0.3 Å for V", "note": "The lattice lengths are the unstrained crystal's, and the bare levels the strained film's.", "bare_work_function_eV": 3.77}, "fit": "9 cells of VN(100) on 2 of CuScO₂(10-10), with [01-3] along [1-210], in 73.1 Å² and 220 atoms; the film is strained by +1.2% and −4.5% in the plane and +1.2% along its normal", "values": {"electron_barrier_eV": 1.67, "hole_barrier_eV": 1.98, "work_of_separation_J_per_m2": 0.91, "shortest_distance_across_A": 2.09, "interface_dipole_eV": 0.02}, "standard_errors": {}, "definitions": {"electron_barrier_eV": "The substrate's conduction edge less the Fermi level.", "hole_barrier_eV": "The Fermi level less the substrate's valence edge.", "work_of_separation_J_per_m2": "The energy to part the interface into two relaxed slabs, with the film still strained.", "shortest_distance_across_A": "The shortest distance between an atom of the substrate and one of the film.", "interface_dipole_eV": "How far joining raises the film's levels against the substrate's, from where a common vacuum level puts them."}, "search": ["the learned potential PET-MAD, with D3's dispersion, relaxed 32 placings, and has a work of separation of 1.12 J/m² for this one", "CuScO₂ ends, before relaxing and in one cell of its face, in CuO₂, Sc₂ at 0.9 Å, CuO₂ at 1.9 Å, CuO₂ at 2.8 Å", "VN ends, before relaxing and in one cell of its face, in VN, VN at 2.0 Å"], "other_endings": [], "bonding": "shortest distance across 2.09 Å (V–O, the film's atom first); contacts within 1.17 times their covalent radii and 0.7 Å of both atoms' shortest: V–O 5.5 per nm² at 2.09–2.31 Å, N–Sc 2.7 per nm² at 2.45–2.46 Å, V–Cu 5.5 per nm² at 2.92–2.97 Å, V–Sc 2.7 per nm² at 3.27–3.29 Å", "structure": {"cell_A": [[-6.424, 0.0, 0.0], [-3.212, -11.378, 0.0], [0.0, 0.0, 44.8]], "symbols": "Cu O O Sc Sc Cu O O Cu O O Sc Sc Cu O O Cu O O Sc Sc Cu O O Cu O O Sc Sc Cu O O Cu O O Sc Sc Cu O O Cu O O Sc Sc Cu O O Cu O O Sc Sc Cu O O Cu O O Sc Sc Cu O O Cu O O Sc Sc Cu O O Cu O O Sc Sc Cu O O Cu O O Sc Sc Cu O O Cu O O Sc Sc Cu O O Cu O O Sc Sc Cu O O Cu O O Sc Sc Cu O O V N V N V N V N V N V N V N V N V N V N V N V N V N V N V N V N V N V N V N V N V N V N V N V N V N V N V N V N V N V N V N V N V N V N V N V N V N V N V N V N V N V N V N V N V N V N V N V N V N V N V N V N V N V N", "substrate_atoms": 112, "positions_from_the_learned_potential_A": [[-4.82, -8.54, 7.11], [-4.82, -10.35, 7.07], [-4.83, -6.72, 7.08], [-6.42, -11.17, 7.95], [-6.43, -5.9, 7.95], [-4.82, -2.85, 8.94], [-4.81, -1.02, 8.8], [-4.82, -4.67, 8.8], [-6.42, -8.53, 9.81], [-6.42, -10.36, 9.81], [-6.43, -6.71, 9.81], [-1.61, -0.05, 10.68], [-4.82, -5.63, 10.68], [-6.42, -2.84, 11.59], [-6.42, -1.03, 11.62], [-6.43, -4.66, 11.62], [-4.82, -8.53, 12.52], [-4.82, -10.36, 12.52], [-4.82, -6.71, 12.52], [-3.21, 0.0, 13.45], [-6.42, -5.69, 13.45], [-4.82, -2.84, 14.37], [-4.82, -1.02, 14.37], [-4.82, -4.67, 14.37], [-6.42, -8.53, 15.3], [-6.42, -10.36, 15.3], [-6.42, -6.71, 15.3], [-1.61, 0.0, 16.23], [-4.82, -5.69, 16.23], [-3.21, -2.84, 17.16], [-3.21, -1.02, 17.16], [-3.21, -4.67, 17.16], [-4.82, -8.53, 18.08], [-4.82, -10.36, 18.08], [-4.82, -6.71, 18.08], [-3.21, 0.0, 19.01], [-6.42, -5.69, 19.01], [-4.82, -2.84, 19.94], [-4.82, -1.02, 19.94], [-4.82, -4.67, 19.94], [-6.39, -8.53, 20.87], [-6.46, -10.35, 20.86], [-6.37, -6.71, 20.86], [-4.88, -11.36, 21.75], [-4.75, -5.71, 21.75], [-3.21, -2.85, 22.74], [-3.29, -0.99, 22.72], [-3.13, -4.7, 22.72], [-4.82, -8.54, 23.56], [-4.89, -10.35, 23.7], [-4.74, -6.73, 23.69], [-6.52, -11.35, 24.54], [-6.26, -5.56, 24.49], [-4.94, -2.68, 25.01], [-4.94, -0.85, 25.37], [-4.53, -4.45, 25.23], [-8.03, -8.54, 7.11], [-8.03, -10.35, 7.07], [-8.04, -6.72, 7.08], [-3.21, -11.17, 7.95], [-3.22, -5.9, 7.95], [-1.6, -2.85, 8.94], [-1.6, -1.02, 8.8], [-1.61, -4.67, 8.8], [-3.21, -8.53, 9.81], [-3.21, -10.36, 9.81], [-3.21, -6.71, 9.81], [-4.82, -0.05, 10.68], [-1.61, -5.63, 10.68], [-3.21, -2.84, 11.59], [-3.21, -1.03, 11.62], [-3.21, -4.66, 11.62], [-8.03, -8.53, 12.52], [-8.03, -10.36, 12.52], [-8.03, -6.71, 12.52], [-6.42, 0.0, 13.45], [-3.21, -5.69, 13.45], [-1.61, -2.84, 14.37], [-1.61, -1.02, 14.37], [-1.61, -4.67, 14.37], [-3.21, -8.53, 15.3], [-3.21, -10.36, 15.3], [-3.21, -6.71, 15.3], [-4.82, 0.0, 16.23], [-8.03, -5.69, 16.23], [-6.42, -2.84, 17.16], [-6.42, -1.02, 17.16], [-6.42, -4.67, 17.16], [-8.03, -8.53, 18.08], [-8.03, -10.36, 18.08], [-8.03, -6.71, 18.08], [-6.42, 0.0, 19.01], [-3.21, -5.69, 19.01], [-1.61, -2.84, 19.94], [-1.61, -1.02, 19.94], [-1.61, -4.67, 19.94], [-3.24, -8.54, 20.87], [-3.26, -10.36, 20.86], [-3.18, -6.72, 20.86], [-8.08, -11.34, 21.76], [-7.98, -5.73, 21.76], [-6.42, -2.85, 22.76], [-6.5, -1.02, 22.67], [-6.35, -4.68, 22.69], [-8.03, -8.54, 23.56], [-8.16, -10.34, 23.62], [-7.89, -6.74, 23.61], [-0.16, -0.16, 24.49], [-3.11, -5.73, 24.54], [-1.46, -3.03, 25.04], [-1.88, -1.26, 25.21], [-1.47, -4.86, 25.37], [-0.87, -1.15, 37.46], [-4.59, -10.63, 37.73], [-5.16, -0.45, 35.66], [-0.72, -1.09, 35.52], [-0.77, -1.11, 33.48], [-5.23, -0.47, 33.48], [-4.94, -0.32, 31.55], [-0.54, -0.96, 31.42], [-0.63, -1.02, 29.31], [-5.04, -0.39, 29.41], [-4.92, -0.37, 27.35], [-0.42, -0.9, 27.31], [-2.3, -3.68, 37.46], [-2.81, -1.78, 37.73], [-6.59, -2.98, 35.66], [-2.15, -3.62, 35.52], [-2.2, -3.63, 33.48], [-6.66, -3.0, 33.48], [-6.42, -2.84, 31.55], [-1.98, -3.49, 31.42], [-2.11, -3.56, 29.28], [-6.51, -2.9, 29.47], [-6.37, -2.82, 27.54], [-1.98, -3.42, 27.38], [-4.79, -2.42, 37.46], [-5.3, -0.51, 37.73], [-2.67, -1.72, 35.66], [-4.64, -2.36, 35.52], [-4.7, -2.37, 33.48], [-2.73, -1.74, 33.48], [-2.49, -1.56, 31.52], [-4.48, -2.26, 31.43], [-4.56, -2.28, 29.31], [-2.56, -1.62, 29.39], [-2.26, -1.44, 27.34], [-4.4, -2.3, 27.37], [-3.72, -6.21, 37.46], [-4.23, -4.31, 37.73], [-1.6, -5.51, 35.66], [-3.57, -6.15, 35.52], [-3.63, -6.16, 33.48], [-1.66, -5.53, 33.48], [-7.87, -5.38, 31.53], [-3.4, -6.06, 31.36], [-3.35, -6.02, 29.15], [-7.85, -5.4, 29.4], [-1.54, -5.37, 27.35], [-3.45, -6.12, 27.06], [-6.22, -4.94, 37.46], [-6.73, -3.04, 37.73], [-4.09, -4.25, 35.66], [-6.07, -4.88, 35.52], [-6.12, -4.9, 33.48], [-4.16, -4.27, 33.48], [-3.87, -4.16, 31.55], [-5.91, -4.78, 31.43], [-5.82, -4.73, 29.3], [-3.96, -4.16, 29.42], [-4.13, -4.26, 27.32], [-6.0, -4.8, 27.35], [-5.15, -8.74, 37.46], [-5.66, -6.83, 37.73], [-3.02, -8.04, 35.66], [-5.0, -8.68, 35.52], [-5.05, -8.69, 33.48], [-3.09, -8.06, 33.48], [-2.84, -7.91, 31.54], [-4.84, -8.56, 31.38], [-4.91, -8.58, 29.25], [-2.9, -7.96, 29.35], [-2.75, -7.94, 27.4], [-4.79, -8.55, 27.16], [-7.65, -7.47, 37.46], [-1.73, -5.57, 37.73], [-5.52, -6.77, 35.66], [-7.5, -7.41, 35.52], [-7.55, -7.43, 33.48], [-5.59, -6.8, 33.48], [-5.3, -6.65, 31.55], [-7.33, -7.3, 31.38], [-7.39, -7.28, 29.19], [-5.37, -6.66, 29.39], [-5.39, -6.77, 27.47], [-7.3, -7.27, 27.07], [-6.58, -11.26, 37.46], [-7.09, -9.36, 37.73], [-4.45, -10.57, 35.66], [-6.43, -11.2, 35.52], [-6.48, -11.22, 33.48], [-4.52, -10.59, 33.48], [-4.27, -10.42, 31.55], [-6.25, -11.08, 31.37], [-6.33, -11.13, 29.16], [-4.32, -10.47, 29.39], [-4.23, -10.34, 27.47], [-6.19, -10.99, 27.08], [-9.08, -10.0, 37.46], [-3.16, -8.1, 37.73], [-6.95, -9.3, 35.66], [-8.93, -9.94, 35.52], [-8.98, -9.96, 33.48], [-7.02, -9.32, 33.48], [-6.77, -9.18, 31.55], [-8.76, -9.83, 31.38], [-8.72, -9.88, 29.2], [-6.82, -9.2, 29.38], [-6.77, -9.13, 27.41], [-8.72, -9.82, 27.11]], "relaxed_positions_A": [[-4.82, -8.54, 7.11], [-4.82, -10.35, 7.07], [-4.83, -6.72, 7.08], [-6.42, -11.17, 7.95], [-6.43, -5.9, 7.95], [-4.82, -2.85, 8.94], [-4.81, -1.02, 8.8], [-4.82, -4.67, 8.8], [-6.42, -8.53, 9.81], [-6.42, -10.36, 9.81], [-6.43, -6.71, 9.81], [-1.61, -0.05, 10.68], [-4.82, -5.63, 10.68], [-6.42, -2.84, 11.59], [-6.42, -1.03, 11.62], [-6.43, -4.66, 11.62], [-4.82, -8.53, 12.52], [-4.82, -10.36, 12.52], [-4.82, -6.71, 12.52], [-3.21, 0.0, 13.45], [-6.42, -5.69, 13.45], [-4.82, -2.84, 14.37], [-4.82, -1.02, 14.37], [-4.82, -4.67, 14.37], [-6.42, -8.53, 15.3], [-6.42, -10.36, 15.3], [-6.42, -6.71, 15.3], [-1.61, 0.0, 16.23], [-4.82, -5.69, 16.23], [-3.21, -2.84, 17.16], [-3.21, -1.02, 17.16], [-3.21, -4.67, 17.16], [-4.82, -8.53, 18.08], [-4.82, -10.36, 18.08], [-4.82, -6.71, 18.08], [-3.21, 0.0, 19.01], [-6.42, -5.69, 19.01], [-4.82, -2.84, 19.94], [-4.82, -1.02, 19.94], [-4.82, -4.67, 19.94], [-6.41, -8.53, 20.86], [-6.45, -10.35, 20.85], [-6.38, -6.71, 20.85], [-4.88, -11.37, 21.77], [-4.76, -5.7, 21.77], [-3.21, -2.85, 22.74], [-3.28, -1.0, 22.7], [-3.14, -4.7, 22.71], [-4.82, -8.53, 23.54], [-4.86, -10.34, 23.65], [-4.78, -6.73, 23.65], [-6.5, -11.31, 24.58], [-6.27, -5.53, 24.52], [-4.86, -2.68, 25.0], [-4.92, -0.86, 25.32], [-4.55, -4.45, 25.15], [-8.03, -8.54, 7.11], [-8.03, -10.35, 7.07], [-8.04, -6.72, 7.08], [-3.21, -11.17, 7.95], [-3.22, -5.9, 7.95], [-1.6, -2.85, 8.94], [-1.6, -1.02, 8.8], [-1.61, -4.67, 8.8], [-3.21, -8.53, 9.81], [-3.21, -10.36, 9.81], [-3.21, -6.71, 9.81], [-4.82, -0.05, 10.68], [-1.61, -5.63, 10.68], [-3.21, -2.84, 11.59], [-3.21, -1.03, 11.62], [-3.21, -4.66, 11.62], [-8.03, -8.53, 12.52], [-8.03, -10.36, 12.52], [-8.03, -6.71, 12.52], [-6.42, 0.0, 13.45], [-3.21, -5.69, 13.45], [-1.61, -2.84, 14.37], [-1.61, -1.02, 14.37], [-1.61, -4.67, 14.37], [-3.21, -8.53, 15.3], [-3.21, -10.36, 15.3], [-3.21, -6.71, 15.3], [-4.82, 0.0, 16.23], [-8.03, -5.69, 16.23], [-6.42, -2.84, 17.16], [-6.42, -1.02, 17.16], [-6.42, -4.67, 17.16], [-8.03, -8.53, 18.08], [-8.03, -10.36, 18.08], [-8.03, -6.71, 18.08], [-6.42, 0.0, 19.01], [-3.21, -5.69, 19.01], [-1.61, -2.84, 19.94], [-1.61, -1.02, 19.94], [-1.61, -4.67, 19.94], [-3.23, -8.54, 20.86], [-3.26, -10.35, 20.85], [-3.18, -6.72, 20.85], [-8.07, -11.34, 21.79], [-7.99, -5.73, 21.79], [-6.42, -2.84, 22.75], [-6.48, -1.02, 22.67], [-6.36, -4.67, 22.68], [-8.02, -8.53, 23.52], [-8.14, -10.33, 23.6], [-7.91, -6.74, 23.6], [-0.15, -0.15, 24.51], [-3.13, -5.78, 24.58], [-1.55, -3.02, 25.01], [-1.85, -1.24, 25.14], [-1.51, -4.84, 25.33], [-0.9, -1.11, 37.48], [-4.63, -10.59, 37.75], [-5.2, -0.41, 35.68], [-0.76, -1.05, 35.54], [-0.81, -1.06, 33.5], [-5.27, -0.43, 33.5], [-4.91, -0.3, 31.58], [-0.51, -0.94, 31.41], [-0.63, -1.0, 29.27], [-5.02, -0.36, 29.39], [-4.9, -0.33, 27.34], [-0.41, -0.89, 27.27], [-2.33, -3.64, 37.48], [-2.84, -1.74, 37.75], [-6.63, -2.94, 35.68], [-2.18, -3.58, 35.54], [-2.23, -3.59, 33.5], [-6.7, -2.96, 33.5], [-6.38, -2.84, 31.56], [-1.97, -3.49, 31.45], [-2.13, -3.54, 29.3], [-6.52, -2.9, 29.47], [-6.39, -2.83, 27.51], [-2.0, -3.45, 27.39], [-4.83, -2.37, 37.48], [-5.34, -0.47, 37.75], [-2.7, -1.68, 35.68], [-4.68, -2.31, 35.54], [-4.73, -2.33, 33.5], [-2.77, -1.7, 33.5], [-2.44, -1.56, 31.57], [-4.45, -2.23, 31.45], [-4.59, -2.24, 29.3], [-2.56, -1.63, 29.43], [-2.28, -1.47, 27.39], [-4.4, -2.27, 27.38], [-3.76, -6.17, 37.48], [-4.27, -4.26, 37.75], [-1.63, -5.47, 35.68], [-3.61, -6.11, 35.54], [-3.66, -6.12, 33.5], [-1.7, -5.49, 33.5], [-7.81, -5.38, 31.57], [-3.38, -6.03, 31.34], [-3.37, -5.99, 29.14], [-7.85, -5.38, 29.38], [-1.55, -5.4, 27.34], [-3.46, -6.1, 26.98], [-6.26, -4.9, 37.48], [-6.77, -3.0, 37.75], [-4.13, -4.2, 35.68], [-6.11, -4.84, 35.54], [-6.16, -4.86, 33.5], [-4.2, -4.23, 33.5], [-3.87, -4.13, 31.58], [-5.9, -4.77, 31.42], [-5.81, -4.72, 29.25], [-3.97, -4.13, 29.44], [-4.11, -4.24, 27.35], [-6.01, -4.81, 27.28], [-5.19, -8.7, 37.48], [-5.7, -6.79, 37.75], [-3.06, -8.0, 35.68], [-5.04, -8.64, 35.54], [-5.09, -8.65, 33.5], [-3.13, -8.02, 33.5], [-2.8, -7.89, 31.59], [-4.82, -8.54, 31.35], [-4.91, -8.58, 29.22], [-2.9, -7.93, 29.29], [-2.81, -7.95, 27.37], [-4.8, -8.55, 27.05], [-7.69, -7.43, 37.48], [-1.77, -5.53, 37.75], [-5.56, -6.73, 35.68], [-7.54, -7.37, 35.54], [-7.59, -7.39, 33.5], [-5.63, -6.75, 33.5], [-5.29, -6.64, 31.59], [-7.31, -7.29, 31.35], [-7.39, -7.26, 29.19], [-5.37, -6.65, 29.33], [-5.37, -6.76, 27.42], [-7.32, -7.28, 27.03], [-6.62, -11.22, 37.48], [-7.13, -9.32, 37.75], [-4.49, -10.53, 35.68], [-6.47, -11.16, 35.54], [-6.52, -11.18, 33.5], [-4.55, -10.55, 33.5], [-4.21, -10.4, 31.59], [-6.22, -11.06, 31.36], [-6.26, -11.12, 29.17], [-4.29, -10.45, 29.37], [-4.29, -10.36, 27.44], [-6.2, -11.01, 27.01], [-9.11, -9.96, 37.48], [-3.2, -8.06, 37.75], [-6.99, -9.26, 35.68], [-8.96, -9.9, 35.54], [-9.02, -9.91, 33.5], [-7.05, -9.28, 33.5], [-6.74, -9.16, 31.59], [-8.74, -9.8, 31.36], [-8.72, -9.87, 29.22], [-6.83, -9.19, 29.33], [-6.76, -9.13, 27.4], [-8.73, -9.81, 27.07]], "largest_force_eV_per_A": 0.075}, "run_times": ["structure search with the learned potential PET-MAD and D3 (220 atoms): 325 s on 16 vCPUs (Intel Xeon).", "r²SCAN+rVV10 potentials and edges of a bulk crystal in our DFT code (8 atoms): 4 s on 16 vCPUs (AMD EPYC).", "HSE06 band edges of a bulk crystal in our DFT code (8 atoms): 6 s on 16 vCPUs (AMD EPYC).", "r²SCAN+rVV10 relaxation of a slab in our DFT code, 3 runs (108 to 220 atoms): 156 to 2,531 s each on 16 vCPUs (AMD EPYC).", "r²SCAN+rVV10 single point of a slab in our DFT code (220 atoms): 952 s on 60 vCPUs (Intel Xeon).", "r²SCAN+rVV10 single point of a slab in our DFT code, 2 runs (108 to 112 atoms): 154 to 198 s each on 16 vCPUs (AMD EPYC)."]}